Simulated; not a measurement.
{"material": "amorphous Al₄₈Si₄₀La₁₂ oxide", "family": "silicate, aluminate and oxynitride glasses", "design": {"Al": 48, "Mg": 0, "Sr": 0, "La": 12, "Y": 0, "Sc": 0, "Ta": 0, "Ti": 0, "nitrogen": 0}, "nominal_atomic_percent": {"Al": 17.78, "Si": 14.81, "La": 4.44, "O": 62.96}, "method": "One small cell of this glass, which a learned potential quenched from the melt. r²SCAN in the DFT code relaxed the atoms without spin, in a cell whose volume the potential had set, and HSE06 was run on the result. A gap lies between a cell's highest filled and lowest empty levels at Γ, so tail and defect states count. The formation energy is from the elements' crystals and O₂ and N₂ molecules, with no correction. The quench is many orders of magnitude faster than any real melt's, and the glass has no hydrogen or pores, so a deposited film may be denser or lighter. This composition may crystallise or unmix when it is really melted.", "check_against_measurements": "None of these values has been checked against measurements.", "atoms_in_the_cell": {"Al": 14, "La": 4, "O": 51, "Si": 12}, "shows_crystalline_order": false, "formation_energy_ev_per_atom": -3.128, "r2scan_gap_ev": 4.011, "hse06_gap_ev": 5.321, "relaxation": {"converged": true, "steps": 7, "energy_change_ev": -0.113, "largest_force_left_ev_per_angstrom": 0.036}, "structure_from_the_learned_potential": {"cubic_cell_side_angstrom": 10.344, "positions_angstrom": {"Al": [[9.404, 0.648, 8.032], [6.27, 9.47, 4.555], [7.253, 7.255, 9.844], [8.449, 10.147, 0.23], [9.216, 7.832, 7.603], [1.758, 0.078, 6.662], [6.436, 0.889, 1.793], [4.416, 8.725, 2.814], [4.776, 0.859, 6.582], [9.766, 1.538, 2.024], [3.208, 2.46, 5.095], [3.219, 5.342, 6.58], [8.437, 7.119, 4.56], [1.1, 7.491, 5.55]], "La": [[9.455, 0.048, 4.874], [5.906, 4.114, 1.34], [7.831, 4.468, 7.595], [2.343, 5.926, 1.451]], "O": [[7.101, 6.073, 4.957], [2.407, 4.087, 5.405], [7.858, 8.737, 4.546], [6.439, 2.341, 2.938], [3.044, 1.263, 6.39], [4.991, 1.671, 1.022], [7.525, 5.967, 0.778], [3.246, 2.168, 9.475], [8.15, 8.5, 0.193], [7.622, 3.385, 5.061], [4.119, 9.867, 10.022], [4.666, 5.775, 5.789], [5.484, 1.333, 8.046], [5.265, 7.783, 4.047], [7.973, 6.762, 8.281], [10.123, 5.439, 0.927], [6.596, 3.374, 9.356], [7.131, 0.799, 4.881], [1.577, 4.223, 10.014], [5.046, 2.356, 5.309], [3.905, 4.567, 0.282], [9.688, 7.174, 5.905], [1.69, 4.296, 2.813], [0.299, 1.045, 6.838], [1.208, 9.219, 5.443], [8.28, 0.563, 1.866], [8.322, 4.435, 2.667], [1.601, 6.374, 4.317], [0.527, 0.343, 2.736], [2.199, 6.84, 6.906], [2.885, 9.436, 3.142], [5.134, 9.745, 5.819], [6.987, 0.791, 10.173], [8.071, 1.844, 7.908], [3.326, 4.398, 8.002], [5.126, 5.315, 3.171], [2.884, 7.452, 9.528], [9.988, 2.813, 0.906], [2.3, 9.356, 7.904], [10.102, 4.48, 4.762], [5.561, 7.585, 9.559], [0.363, 7.585, 8.505], [9.775, 0.424, 9.695], [2.488, 0.854, 1.212], [2.59, 1.703, 3.711], [4.09, 7.783, 1.368], [5.743, 9.915, 2.798], [8.832, 9.493, 7.277], [9.442, 2.238, 3.629], [9.527, 4.196, 8.935], [9.133, 6.855, 2.965]], "Si": [[1.912, 7.856, 8.252], [2.161, 0.476, 2.761], [1.33, 4.766, 4.285], [6.515, 2.233, 4.543], [3.734, 1.037, 0.212], [5.524, 6.193, 4.481], [8.785, 5.801, 1.82], [8.888, 3.683, 4.01], [6.748, 1.805, 8.894], [10.314, 4.048, 10.305], [3.068, 3.782, 9.448], [4.236, 8.252, 10.136]]}}, "structure_relaxed_by_dft": {"cubic_cell_side_angstrom": 10.344, "positions_angstrom": {"Al": [[9.466, 0.651, 8.068], [6.266, 9.481, 4.548], [7.26, 7.257, 9.832], [8.483, 10.126, 0.219], [9.21, 7.829, 7.626], [1.776, 0.084, 6.675], [6.453, 0.871, 1.759], [4.41, 8.733, 2.814], [4.794, 0.832, 6.561], [9.764, 1.523, 2.002], [3.201, 2.463, 5.11], [3.213, 5.352, 6.59], [8.428, 7.133, 4.558], [1.089, 7.501, 5.575]], "La": [[9.45, 0.068, 4.925], [5.927, 4.11, 1.336], [7.847, 4.434, 7.601], [2.344, 5.91, 1.46]], "O": [[7.089, 6.078, 4.912], [2.387, 4.098, 5.412], [7.854, 8.753, 4.554], [6.469, 2.333, 2.906], [3.066, 1.275, 6.413], [4.995, 1.681, 1.018], [7.513, 5.969, 0.779], [3.251, 2.165, 9.476], [8.201, 8.482, 0.142], [7.604, 3.393, 5.035], [4.116, 9.867, 10.084], [4.654, 5.756, 5.774], [5.528, 1.308, 8.01], [5.249, 7.758, 4.022], [7.958, 6.733, 8.267], [10.115, 5.459, 0.913], [6.598, 3.358, 9.328], [7.098, 0.806, 4.914], [1.578, 4.226, 10.023], [5.039, 2.372, 5.274], [3.91, 4.564, 0.278], [9.674, 7.182, 5.905], [1.646, 4.295, 2.83], [0.322, 1.058, 6.836], [1.196, 9.225, 5.469], [8.292, 0.53, 1.855], [8.321, 4.464, 2.661], [1.583, 6.367, 4.346], [0.523, 0.336, 2.734], [2.21, 6.854, 6.914], [2.885, 9.454, 3.125], [5.066, 9.728, 5.754], [7.004, 0.773, 10.163], [8.111, 1.832, 7.923], [3.329, 4.388, 8.005], [5.099, 5.27, 3.172], [2.89, 7.451, 9.533], [9.963, 2.825, 0.894], [2.313, 9.368, 7.925], [10.07, 4.48, 4.763], [5.565, 7.606, 9.589], [0.368, 7.594, 8.514], [9.822, 0.425, 9.732], [2.475, 0.912, 1.228], [2.552, 1.698, 3.749], [4.067, 7.756, 1.388], [5.747, 9.91, 2.777], [8.888, 9.498, 7.302], [9.427, 2.245, 3.6], [9.552, 4.209, 8.925], [9.133, 6.878, 2.955]], "Si": [[1.916, 7.868, 8.273], [2.146, 0.488, 2.76], [1.301, 4.767, 4.298], [6.507, 2.233, 4.515], [3.728, 1.05, 0.236], [5.507, 6.181, 4.46], [8.78, 5.828, 1.81], [8.867, 3.681, 3.985], [6.777, 1.782, 8.882], [10.313, 4.062, 10.308], [3.068, 3.776, 9.456], [4.23, 8.243, 10.169]]}}, "run_times": ["a learned potential's quench at 7 K/ps in LAMMPS, 4 melts to a run, 4 runs (397 to 402 atoms): 2,901 to 3,005 s each on 4 vCPUs (Intel Xeon).", "a learned potential's quench of 6 small cells in LAMMPS (81 atoms): 222 s on 4 vCPUs (AMD EPYC).", "r²SCAN relaxation, 6 runs (81 atoms): 28 to 58 s each on 16 vCPUs (Intel Xeon).", "r²SCAN single point, 6 runs (81 atoms): 9 to 14 s each on 16 vCPUs (Intel Xeon).", "HSE06 single point, 6 runs (81 atoms): 19 to 37 s each on 16 vCPUs (Intel Xeon)."]}